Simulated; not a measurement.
{"property": "nucleation of a metal on a surface: a small cluster, flat against heaped", "metal": "Bi", "atoms": 3, "substrate": "bare InP(110)", "series": ["Bi clusters on bare InP(110), by the number of atoms", "Clusters of 3 atoms on bare InP(110), by the metal", "Clusters of 3 Bi atoms, by the substrate"], "slab": "The slab was cut from the bulk crystal, with 5 atomic layers and a bare, relaxed back. The lowest 2 are held. Its cell has 60 atoms.", "method": "Plane-wave PAW DFT, with a dipole correction, a 2×2 k-mesh shifted off Γ and 0.03 eV of Gaussian smearing, from which the energies are extrapolated to none. r²SCAN+rVV10 (cutoff 450 eV) chose the structures. PBEsol (420 eV) and rev-vdW-DF2 (420 eV) relaxed those again wherever they give a value, with no wider search. All are on r²SCAN+rVV10's lattice. In the DFT code each final energy had a search for lower electronic states with collinear spins, which doesn't try every magnetic order. There is no spin–orbit, zero-point or thermal term, and no vibrations were calculated. The free atom is in each method's lowest state, which needn't be the real atom's.", "search": "The learned potentials PET-MAD-S v1.6.0 and PET-OMat-S v1.0.0 (with D3) and a third one relaxed 370 random, grown and altered starts, and any that split or came within 4.3 Å of its periodic image was dropped. r²SCAN+rVV10 at 450 eV on a 1×1 k-mesh shifted off Γ began to relax 16 of their low structures, and went on with 8, of which 4 had the full settings. A potential also chose some of the relaxations' steps, but every structure here ends on DFT's own forces (at most 0.06 eV/Å, or 0.08 in the other relaxed methods).", "definitions": "A cluster is heaped if an atom sits on top of others, or stands over 1.2 Å above one and clearly further from the slab, so an upright one counts. Any other is called flat, and can be tilted, puckered or even three-dimensional. Either may be a saddle. One under which a bond of the slab has parted counts apart, as reacted. Reactions, alloying and defects weren't searched for. But for their difference, the energies are of the lower of flat and heaped, and a positive binding is a gain.", "known_errors": "This method missed our own marks against measurements. In r²SCAN+rVV10, dimers' binding on metals had a median error of 47% (0.09 eV; always guessing the measured median gives 34%), too strong in 6 of 14, with the right sign in 10 of 11 changes over 0.1 eV. Lone atoms' binding, nearly all on metals, had a median error of 26% (0.53 eV; always guessing the measured median gives 15%), too strong in 21 of 26, with the right sign in 48 of 62 changes over 0.1 eV. Whether the flat cluster of six is the lower gave the observed wetting in 50 of 59 pairs, and wrongly said 'wets' in 9 and 'does not wet' in 0, while guessing that metals alone are wetted gets 50. No nitride, silica or passivated face was among these. A search of twice the effort from another seed, on 25 random pairs of this sort, ended over 0.1 eV lower for 8 of 129 structures and as much higher for 1 (by at most 1.2 eV, or 11% of that one's binding against free atoms). It found 6 forms that the first hadn't, and missed 3. With a denser mesh (and a metal one layer thicker) or a wider sheet, the binding per atom of 12 clusters of four against free atoms moved by at most 0.09 eV (2%). Heaped less flat moved by at most 0.11 eV (10% of its mean size), but for one case whose new search missed the lowest heap, by 2.0 eV.", "energies_eV": {"heaped less flat, for the whole cluster (positive if flat is lower)": {"r²SCAN+rVV10": 0.78, "PBEsol": 0.68, "rev-vdW-DF2": 0.6}, "binding per atom, against lone adatoms": {"r²SCAN+rVV10": 0.48, "PBEsol": 0.49, "rev-vdW-DF2": 0.43}, "binding of the last atom, against a lone adatom": {"r²SCAN+rVV10": 0.91, "PBEsol": 0.79, "rev-vdW-DF2": 0.8}, "binding per atom, against free atoms": {"r²SCAN+rVV10": 2.34, "PBEsol": 2.63, "rev-vdW-DF2": 2.54}}, "agreement_on_the_sign": {"heaped less flat, for the whole cluster (positive if flat is lower)": "all 3 methods agree", "binding per atom, against lone adatoms": "all 3 methods agree"}, "structures_in_r²SCAN+rVV10": {"surface_cell_ang": [[12.49, 0.0], [0.0, 11.77]], "flat": {"shape": "planar", "raised_atoms": 0, "distances_between_neighbours_ang": [3.01, 3.03], "each_atom's_nearest_in_the_slab_ang": ["P 2.73, In 3.02", "In 2.92", "P 2.61"], "heights_over_the_clean_slab's_highest_atom_but_H_ang": [1.62, 2.4, 2.15], "largest_move_of_a_slab_atom_but_H_ang": 0.74, "bader_charge_e": 0.29, "atoms'_Hirshfeld_moments_muB": [0.1, 0.0, 0.8], "moment_of_the_cell_muB": 1.0, "highest_filled_and_lowest_empty_level_on_the_mesh_from_the_vacuum_eV": [-4.87, -3.74], "binding_within_the_cluster_lifted_off_and_frozen_eV": 3.29, "binding_of_that_frozen_cluster_to_the_slab_eV": 3.72, "distance_to_its_periodic_image_ang": 7.7, "atoms_from_its_middle_ang": ["Bi 1.32 -1.86 -0.44", "Bi -1.24 -0.47 0.34", "Bi -0.08 2.32 0.09"], "nearest_slab_atoms_ang": ["P 0.23 1.82 -2.46", "P 0.41 -3.70 -2.24", "In -1.97 0.47 -2.33", "In 2.33 0.31 -2.29"]}, "heaped": {"shape": "planar", "raised_atoms": 1, "distances_between_neighbours_ang": [2.85, 2.98], "each_atom's_nearest_in_the_slab_ang": ["P 3.93", "In 3.06, In 3.06, P 3.35", "P 2.58"], "heights_over_the_clean_slab's_highest_atom_but_H_ang": [3.45, 1.57, 1.47], "largest_move_of_a_slab_atom_but_H_ang": 0.47, "bader_charge_e": 0.18, "atoms'_Hirshfeld_moments_muB": [0.3, 0.5, -0.2], "moment_of_the_cell_muB": 1.0, "highest_filled_and_lowest_empty_level_on_the_mesh_from_the_vacuum_eV": [-4.94, -4.27], "binding_within_the_cluster_lifted_off_and_frozen_eV": 3.22, "binding_of_that_frozen_cluster_to_the_slab_eV": 3.01, "distance_to_its_periodic_image_ang": 7.4, "atoms_from_its_middle_ang": ["Bi -0.02 0.09 1.29", "Bi 0.05 -2.23 -0.59", "Bi -0.02 2.14 -0.69"], "nearest_slab_atoms_ang": ["P 0.05 0.43 -2.63", "In -2.07 -1.07 -2.48", "In 2.17 -1.06 -2.46"]}}, "lone_adatom": {"binding_against_the_free_atom_eV": {"r²SCAN+rVV10": 1.86, "PBEsol": 2.14, "rev-vdW-DF2": 2.11}, "in_r²SCAN+rVV10": {"each_atom's_nearest_in_the_slab_ang": ["P 2.71"], "heights_over_the_clean_slab's_highest_atom_but_H_ang": [1.1], "largest_move_of_a_slab_atom_but_H_ang": 0.4, "bader_charge_e": 0.12, "atoms'_Hirshfeld_moments_muB": [0.6], "moment_of_the_cell_muB": 1.0, "highest_filled_and_lowest_empty_level_on_the_mesh_from_the_vacuum_eV": [-5.15, -4.25]}}, "free_atom's_unpaired_electrons": {"r²SCAN+rVV10": 3.0, "PBEsol": 3.0, "rev-vdW-DF2": 3.0, "HSE06+D3(BJ)": 3.0}, "clean_slab_in_r²SCAN+rVV10": {"band_edges_from_the_vacuum_on_a_2x2_mesh_through_Gamma_eV": [-5.41, -4.07]}, "other_runs": "Those of the lone adatom, the clean slab and the other references are in this pair's record of two atoms, and each smaller cluster's in its own.", "run_times": ["relaxations with a learned potential, and not DFT, 4 runs (63 atoms): 1 to 8 s each on one shared H100.", "search for a cluster's structures on the learned potential PET-MAD-S v1.6.0 (63 atoms): 273 s on 8 vCPUs (AMD EPYC).", "search for a cluster's structures on the learned potential PET-OMat-S v1.0.0 (63 atoms): 172 s on 8 vCPUs (Intel Xeon).", "r²SCAN+rVV10 points of a first look at a cluster, in the DFT code, 8 runs (63 atoms): 10 to 18 s each on one H100.", "r²SCAN+rVV10 points of a first look at a cluster (first steps chosen on PET-MAD-S v1.6.0, corrected to them), in the DFT code, 4 runs (63 atoms): 18 to 35 s each on one H100.", "r²SCAN+rVV10 points of a first look at a cluster (first steps chosen on PET-OMat-S v1.0.0, corrected to them), in the DFT code, 4 runs (63 atoms): 16 to 21 s each on one H100.", "r²SCAN+rVV10 points that relax a cluster, in the DFT code, 5 runs (63 atoms): 9 to 14 s each on one H100.", "r²SCAN+rVV10 points that relax a cluster (first steps chosen on PET-OMat-S v1.0.0, corrected to them), in the DFT code, 2 runs (63 atoms): 14 to 22 s each on one H100.", "r²SCAN+rVV10 points that relax a cluster (first steps chosen on PET-MAD-S v1.6.0, corrected to them), in the DFT code (63 atoms): 25 s on one H100.", "r²SCAN+rVV10 points that relax a cluster, with the search for lower states (first steps chosen on PET-OMat-S v1.0.0, corrected to them), in the DFT code, 2 runs (63 atoms): 24 to 33 s each on one H100.", "r²SCAN+rVV10 points that relax a cluster, with the search for lower states (first steps chosen on PET-MAD-S v1.6.0, corrected to them), in the DFT code (63 atoms): 27 s on one H100.", "r²SCAN+rVV10 points that relax a cluster, with the search for lower states, in the DFT code (63 atoms): 52 s on one H100.", "PBEsol points that relax a cluster, with the search for lower states (first steps chosen on PET-OMat-S v1.0.0, corrected to them), in the DFT code (63 atoms): 21 s on one H100.", "rev-vdW-DF2 points that relax a cluster, with the search for lower states (first steps chosen on PET-OMat-S v1.0.0, corrected to them), in the DFT code (63 atoms): 21 s on one H100.", "r²SCAN+rVV10 single points of a cluster lifted off its slab, with the search for lower states, in the DFT code, 2 runs (3 atoms): 9 to 11 s each on one H100.", "PBEsol points that relax a cluster, with the search for lower states (first steps chosen on PET-MAD-S v1.6.0, corrected to them), in the DFT code (63 atoms): 23 s on one H100.", "rev-vdW-DF2 points that relax a cluster, with the search for lower states (first steps chosen on PET-MAD-S v1.6.0, corrected to them), in the DFT code (63 atoms): 23 s on one H100."]}